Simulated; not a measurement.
{"subject": "a clean grain boundary", "material": "Ge (diamond)", "boundary": "Σ3 (111)[1-10] symmetric tilt boundary", "method": "Plane-wave PAW DFT in our DFT code, at 0 K, without vibrations or spin–orbit coupling. The cell is a periodic bicrystal of 24 atoms, with two equivalent boundaries about 20 Å apart. r²SCAN relaxed its atoms (to 0.01 eV/Å, from a shaken start in place of the program's test for saddles) and its third vector, with the other two held at r²SCAN's bulk lattice. The boundary's energy is the bicrystal's excess over the perfect crystal, on the same k-points in the plane. The work of separation is the energy to part one boundary into two faces in 4 times its repeat, so it has no plastic work and no larger reconstruction. The faces are as the cut leaves them, and may keep part of the boundary. They may also be rough, or rebuild within that repeat as they relax. r²SCAN relaxed the faces on a coarser mesh, and their energy is on one as fine as the bicrystal's. The values in HSE06 and PBEsol are single points on r²SCAN's structures, scaled evenly to each method's own bulk volume. The bicrystal's mesh has 48 k-points (16 in HSE06), a Gaussian smearing of 0.01 eV is extrapolated to none, and the smooth cutoff's middle is 450 eV in r²SCAN, 300 eV in HSE06 and 450 eV in PBEsol. The search for lower electronic states was on for these energies.", "search": "Potentials only proposed the structures. 1,536 trials, many with annealing, varied the grains' slide and the boundary's number of atoms, in repeats of up to 8 coincidence cells. Most ran on Tersoff's and Kumagai's potentials for silicon, scaled to this lattice, and the learned potential PET-MAD ranked the best. The first two searches, which were independent, ended on the same energy. No other form came close on the potential, and r²SCAN relaxed this one. The cut is the weaker in r²SCAN of the two weakest that the potential found in 269 trials, in the boundary's own repeat and a larger one. It tried flat and wavy cuts, and others from annealing which side each atom goes to, on a fitted count of broken bonds.", "lab_check": "Our energies of semiconductors' boundaries have no lab check, as we found no usable measurement in Si or Ge.", "our_tests": "These are of samples from all our crystals. Of 62 boundaries searched again, about three times as long and from other seeds, 4 fell by 3 to 5% in energy and no other by over 1%. In 30, grains 1.7 times as thick changed the energy by 1.3% on average (at most 6.5%), and the excess volume by 0.03 Å (10% of its mean). Relaxing 13 again, with no symmetry and the program's own tolerances and test for saddles, left 12 within 0.5%, while one grain of the other transformed. On six, VASP's r²SCAN was within 3% of our DFT code's in the work of separation, and in the energy within 4%, or 0.003 J/m² for a twin of 0.02.", "doubts": ["Its work of separation is an upper bound, as a larger repeat or a further search may find a weaker cut.", "Some of these results are doubtful; see the notes after them."], "geometry": {"relation": "The upper grain is the lower one turned by 180° about the boundary's normal.", "disorientation_deg": 60, "lower_grain's_directions": {"x": "[1-10]", "y": "[11-2]"}, "r²SCAN_lattice_constants_A": [5.677, 5.677, 5.677], "in_series": ["symmetric tilt about [1-10], at 109.5° (the tilt angle, which is 0° on (001))", "symmetric tilt about [11-2], at 180° (the tilt angle, which is 0° on (1-10))", "twist on (111), at 60° (the twist angle)", "the misorientation of the (111) twin, on other planes through [1-10], at 0° (the plane's inclination to (111))"]}, "boundary_energy_J_m2": {"r²SCAN": 0.034, "HSE06": 0.036, "PBEsol": 0.029}, "work_of_separation_J_m2": {"r²SCAN": 2.27, "HSE06": 2.16, "PBEsol": 2.06}, "agreement": "The methods agree on the sign of the boundary's energy, and span 21% of r²SCAN's value. The methods agree on the sign of the work of separation, and span 9% of r²SCAN's value.", "r²SCAN_plain_faces": {"about": "r²SCAN relaxed the perfect crystal's slab, 14 Å thick or more and in its smallest repeat, at the flat cut on this plane that the potential found weakest. Where the grains' planes differ, it's the mean of their two slabs. The work to those faces is the work of that cleaving less the boundary's energy.", "work_of_cleaving_the_perfect_crystal_J_m2": 2.41, "work_of_separation_to_those_faces_J_m2": 2.38}, "r²SCAN_form": {"about": "A bond joins atoms within 3.07 Å. An atom is disturbed if its nearest shells, of twelve or more atoms, lie, as a root mean square, over a tenth of the shortest bond from their places in either grain. A hole's radius is the distance from its middle to the nearest nucleus. Counts are for one boundary.", "excess_volume_A3_per_A2": 0.01, "repeat_in_coincidence_cells": 1, "repeat's_area_A2": 14.0, "the_boundary's_plane_is": "a mirror", "disturbed_atoms_per_nm2": 14.3, "net_bonds_missing_per_nm2": 0.0, "bonds_cut_in_separation_per_nm2": 7.2, "shortest_distances_A": {"bicrystal": {"Ge–Ge": 2.45}, "bulk": {"Ge–Ge": 2.46}}, "roomiest_hole's_radius_A": {"bicrystal": 2.63, "bulk": 2.46}}, "r²SCAN_sites": {"about": "The 2 most disturbed of the boundary's unlike sites, and then the bulk's.", "columns": ["element", "height_over_the_boundary_A", "in_each_repeat", "bonds", "shortest_bond_A", "mean_bond_A", "voronoi_volume_A3", "bader_charge_e"], "rows": [["Ge", 1.24, 2, 4, 2.46, 2.46, 23.2, 0.0], ["Ge", 2.06, 2, 4, 2.45, 2.46, 22.6, 0.0], ["Ge", "bulk", null, 4, 2.46, 2.46, 22.9, 0.0]]}, "band_edges_eV": {"about": "The bicrystal's levels are of its sampled k-points alone, which can miss their extremes by tenths of an eV, and a level within about 0.05 eV of an edge can't be told from it. The grains' edges are the perfect crystal's, aligned by the potentials at the atoms in their middles, and where the grains differ, the edge nearer to midgap is taken, and their offset alone narrows the cell's gap. A level beyond its edge, or a gap wider than the crystal's, comes from that sampling or the thin grains, and means only that no level was found in the gap there.", "r²SCAN": {"gap": 0.34, "the_perfect_crystal's_gap": 0.35, "highest_filled_level_over_the_valence_edge": 0.04, "lowest_empty_level_over_the_conduction_edge": 0.02}, "HSE06": {"gap": 0.71, "the_perfect_crystal's_gap": 0.69, "highest_filled_level_over_the_valence_edge": -0.01, "lowest_empty_level_over_the_conduction_edge": 0.01}}, "r²SCAN_structure": {"about": "The relaxed bicrystal, in Cartesian Å. One boundary lies at z = 19.67, and the other at about 0.", "cell": [[4.014, 0.0, 0.0], [2.007, 3.476, 0.0], [0.0, 0.0, 39.35]], "atoms": ["Ge 2.01 0.00 1.24", "Ge 2.01 2.32 2.06", "Ge 2.01 2.32 4.52", "Ge 4.01 1.16 5.33", "Ge 4.01 1.16 7.79", "Ge 2.01 0.00 8.61", "Ge 2.01 0.00 11.07", "Ge 2.01 2.32 11.88", "Ge 2.01 2.32 14.34", "Ge 4.01 1.16 15.16", "Ge 4.01 1.16 17.61", "Ge 2.01 0.00 18.44", "Ge 2.01 0.00 20.91", "Ge 4.01 1.16 21.74", "Ge 4.01 1.16 24.19", "Ge 2.01 2.32 25.01", "Ge 2.01 2.32 27.46", "Ge 2.01 0.00 28.28", "Ge 2.01 0.00 30.74", "Ge 4.01 1.16 31.56", "Ge 4.01 1.16 34.02", "Ge 2.01 2.32 34.83", "Ge 2.01 2.32 37.29", "Ge 2.01 0.00 38.11"]}, "notes_on_the_results": {"doubts": ["On average its cut runs about 3 Å to one side of the boundary's plane, so one face may keep most or all of the boundary.", "On the final mesh the cleaved cell has a force of 0.4 eV/Å left."]}, "run_times": ["search for the boundary's low forms, on Tersoff's potential for silicon (in LAMMPS) and the learned potential PET-MAD: 1,009 s on 16 vCPUs (AMD EPYC).", "search for the boundary's low forms, on Kumagai's potential for silicon (in LAMMPS) and the learned potential PET-MAD: 469 s on 16 vCPUs (AMD EPYC).", "r²SCAN relaxation of the bulk, in our DFT code (2 atoms): 6 s on 16 vCPUs (AMD EPYC).", "r²SCAN relaxation of one form of the boundary, with single points of it and of the perfect crystal, in our DFT code (24 atoms): 35 s on 8 vCPUs (AMD EPYC).", "search for the boundary's lowest vacancy and self-interstitial, on the search's potentials (168 atoms): 71 s on 16 vCPUs (AMD EPYC).", "r²SCAN relaxation of the boundary's supercell, in our DFT code, 2 runs (168 atoms): 29 to 71 s each on 16 vCPUs (AMD EPYC).", "search for the weakest cut, on the learned potential PET-MAD, 2 runs (24 to 96 atoms): 17 to 96 s each on 16 vCPUs (AMD EPYC, Intel Xeon).", "r²SCAN relaxation and single point of the cleaved cell, in our DFT code, 3 runs (10 to 24 atoms): 145 to 662 s each on 8 vCPUs (AMD EPYC).", "r²SCAN single points of the bicrystal and the perfect crystal, in our DFT code (24 atoms): 60 s on 8 vCPUs (AMD EPYC).", "search for the weakest cut, by annealing on broken bonds and then on the learned potential PET-MAD, 2 runs (24 to 96 atoms): 34 to 298 s each on 16 vCPUs (AMD EPYC, Intel Xeon).", "r²SCAN relaxation and single point of the cleaved cell, in our DFT code, 2 runs (96 atoms): 24 to 26 s each on one H100.", "HSE06 relaxation of the bulk, in our DFT code (2 atoms): 26 s on 16 vCPUs (AMD EPYC).", "HSE06 single points of the bicrystal and the perfect crystal, in our DFT code (24 atoms): 18 s on one H200.", "HSE06 single point of the cleaved cell, in our DFT code (96 atoms): 33 s on one H100.", "PBEsol relaxation of the bulk, in our DFT code (2 atoms): 5 s on 16 vCPUs (AMD EPYC).", "PBEsol single points of the bicrystal and the perfect crystal, in our DFT code (24 atoms): 37 s on 8 vCPUs (AMD EPYC).", "PBEsol single point of the cleaved cell, in our DFT code (96 atoms): 14 s on one H100.", "search for the perfect crystal's weakest flat cut, on the learned potential PET-MAD (10 atoms): 16 s on 8 vCPUs (Intel Xeon)."]}